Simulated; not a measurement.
{"property": "segregation of a dopant, solute or vacancy to a planar fault", "host": "Pt", "host_structure": "fcc", "fault": "intrinsic stacking fault on (1 1 1)", "guest": "a vacancy of Pt", "series": ["Guests on sites of Pt at the intrinsic stacking fault on (1 1 1) in fcc Pt"], "definition": "A segregation energy is that of the cell with the guest at a site, less that with it at the reference, 12.6 Å from the fault's middle. A negative one means that the fault binds the guest.", "method": "r²SCAN, with plane waves and PAW, in a fixed periodic cell of 132 sites, in which the faults lie 25 Å apart and the guest 9.7 Å from its images. The learned potential PET-MAD, which knows no charge, relaxed 15 starts, with the guest or its neighbours pushed off each site. r²SCAN relaxed every atom, from each ideal site, keeping each start's symmetry. The plane waves faded out smoothly about a cutoff of 570 eV, with Gaussian smearing of 0.2 eV, and energies are taken to zero width. It was relaxed on 4×4×1 k-points, and its energy is on 7×7×2. The DFT code's search for lower electronic states ran on each final structure, on the coarser mesh, and included magnetic ones. PBEsol and RPBE repeated the main sites as single points on r²SCAN's structures, at 330 and 330 eV. The structures were scaled by 0.994 for PBEsol and 1.013 for RPBE, which brings the pure host to that functional's own volume. There is no spin–orbit coupling, and no vibration or temperature. Neighbours are listed out to 3.40 Å, or to 1.22 times the nearest one's distance if that is more.", "known_errors": "These segregation energies haven't been checked against measurements. Wider or longer cells, or denser k-meshes, moved the energies of ten substitutional solutes in nonmagnetic elemental metals by 0.005 eV (5%) on average, and at most by 0.02. Larger cells weren't tried in compounds. A search with three times the starts and no symmetry changed one of 13 cases drawn at random, none of them an interstitial, by over 0.01 eV. That was Ni in TiN, by 0.06, which can leave its site in several directions. A metal's expansion is an estimate, corrected by the finer mesh's stress and a guessed stiffness, and can differ by 0.05 Å from its relaxed structure's.", "segregation_energy_on_the_site_nearest_the_fault's_middle_eV": {"r2SCAN": 0.113, "PBEsol": 0.082, "RPBE": 0.075}, "agreement": "The methods agree on the sign. They span 0.038, or 42% of their mean size.", "lowest_site_near_the_fault": {"height_ang": -5.73, "segregation_energy_eV": {"r2SCAN": -0.049, "PBEsol": -0.034, "RPBE": -0.035}}, "sites": [{"height_ang": -1.17, "segregation_energy_eV": {"r2SCAN": 0.113, "PBEsol": 0.082, "RPBE": 0.075}, "r2SCAN": {"without_the_guest": {"stacking": "hexagonal", "neighbours_ang": "6 Pt at 2.787, 3 Pt at 2.806, 3 Pt at 2.832", "bader_charge_e": -0.01}, "neighbours_ang": "3 Pt at 2.708, 6 Pt at 2.717, 3 Pt at 2.762", "segregation_on_the_coarser_mesh_eV": 0.096}}, {"height_ang": -3.46, "segregation_energy_eV": {"r2SCAN": -0.026, "PBEsol": -0.027, "RPBE": -0.026}, "r2SCAN": {"without_the_guest": {"stacking": "cubic", "neighbours_ang": "3 Pt at 2.781, 6 Pt at 2.787, 3 Pt at 2.806", "bader_charge_e": 0.01}, "neighbours_ang": "3 Pt at 2.683, 6 Pt at 2.720, 3 Pt at 2.735", "segregation_on_the_coarser_mesh_eV": -0.052}}, {"height_ang": -5.73, "segregation_energy_eV": {"r2SCAN": -0.049, "PBEsol": -0.034, "RPBE": -0.035}, "r2SCAN": {"without_the_guest": {"stacking": "cubic", "neighbours_ang": "6 Pt at 2.783, 6 Pt at 2.787", "bader_charge_e": 0.0}, "neighbours_ang": "3 Pt at 2.689, 3 Pt at 2.695, 6 Pt at 2.717", "segregation_on_the_coarser_mesh_eV": -0.088}}, {"height_ang": -10.28, "segregation_energy_eV": {"r2SCAN": -0.004}, "r2SCAN": {"without_the_guest": {"stacking": "cubic", "neighbours_ang": "12 Pt at 2.787", "bader_charge_e": 0.0}, "neighbours_ang": "6 Pt at 2.700, 6 Pt at 2.718", "segregation_on_the_coarser_mesh_eV": -0.011}}, {"height_ang": -12.56, "role": "the reference", "stands_at_eV": 0.0, "r2SCAN": {"without_the_guest": {"stacking": "cubic", "neighbours_ang": "12 Pt at 2.787", "bader_charge_e": 0.0}, "neighbours_ang": "6 Pt at 2.700, 6 Pt at 2.718"}}], "relaxation_volume_at_the_reference_from_the_cell's_pressure_r2SCAN_ang3": -6.8, "clean_fault_r2SCAN": {"energy_mJ_per_m2": 336, "expansion_along_the_normal_ang": 0.08, "volume_for_each_site_ang3": 15.36}, "perfect_crystal_r2SCAN": {"space_group": "Fm-3m (225)", "unstrained_cell_to_which_the_indices_refer": {"a_ang": 3.942, "b_ang": 3.942, "c_ang": 3.942, "alpha": 90.0, "beta": 90.0, "gamma": 90.0}, "bulk_modulus_at_fixed_shape_and_sites_GPa": 271}, "structures_r2SCAN": {"about": "The atoms are those nearest the guest, in Å from it, with z along the fault's normal.", "cell_ang": [[8.361, -4.827, 0.0], [0.0, 9.655, 0.0], [0.0, 0.0, 25.116]], "at_a_height_of_-1.17_ang": ["Pt 0.000 -1.568 -2.207", "Pt 1.358 0.784 -2.207", "Pt -1.358 0.784 -2.207", "Pt 2.717 -0.008 0.005", "Pt -1.366 -2.349 0.005", "Pt 1.366 -2.349 0.005", "Pt -2.717 -0.008 0.005", "Pt 1.352 2.358 0.005", "Pt -1.352 2.358 0.005", "Pt 1.377 0.795 2.258", "Pt 0.000 -1.589 2.258", "Pt -1.377 0.795 2.258", "Pt -2.803 -1.618 -2.274", "Pt 2.803 -1.618 -2.274", "Pt 0.000 3.237 -2.274", "Pt -2.793 -1.612 2.309", "Pt 2.793 -1.612 2.309", "Pt 0.000 3.226 2.309", "Pt 0.000 0.000 4.569", "Pt -1.391 -0.803 -4.504", "Pt 1.391 -0.803 -4.504", "Pt 0.000 1.607 -4.504", "Pt -1.396 -3.994 -2.285", "Pt 1.396 -3.994 -2.285", "Pt 2.761 3.207 -2.285", "Pt 4.157 0.788 -2.285", "Pt -4.157 0.788 -2.285", "Pt -2.761 3.207 -2.285", "Pt 4.170 2.408 -0.004", "Pt 0.000 -4.815 -0.004"], "at_the_reference": ["Pt 1.355 0.783 -2.201", "Pt -1.355 -0.783 2.201", "Pt 1.355 -0.783 2.201", "Pt 0.000 -1.565 -2.201", "Pt 0.000 1.565 2.201", "Pt -1.355 0.783 -2.201", "Pt 1.359 2.354 0.000", "Pt 2.718 0.000 0.000", "Pt -1.359 -2.354 0.000", "Pt 1.359 -2.354 0.000", "Pt -2.718 0.000 0.000", "Pt -1.359 2.354 0.000", "Pt 2.799 1.616 2.257", "Pt -2.799 -1.616 -2.257", "Pt 0.000 -3.232 2.257", "Pt 2.799 -1.616 -2.257", "Pt -2.799 1.616 2.257", "Pt 0.000 3.232 -2.257", "Pt 1.392 0.803 4.503", "Pt -1.392 -0.803 -4.503", "Pt 0.000 -1.607 4.503", "Pt 1.392 -0.803 -4.503", "Pt -1.392 0.803 4.503", "Pt 0.000 1.607 -4.503", "Pt -4.156 -0.787 2.256", "Pt 2.760 3.206 -2.256", "Pt -2.760 -3.206 2.256", "Pt 4.156 0.787 -2.256", "Pt -1.396 -3.993 -2.256", "Pt 2.760 -3.206 2.256"]}, "run_times": ["r²SCAN relaxation of the perfect crystal, in the DFT code (1 atoms): 16 s on 8 vCPUs (AMD EPYC).", "r²SCAN relaxation of a fault, with single points of it and of the perfect crystal, in the DFT code (11 atoms): 445 s on 16 vCPUs (AMD EPYC).", "a search of a guest's sites and forms on the learned potential PET-MAD (132 atoms): 38 s on 16 vCPUs (Intel Xeon).", "r²SCAN runs of the wide cell without a guest, in the DFT code, 2 runs (132 atoms): 61 to 540 s each on 16 vCPUs (AMD EPYC).", "r²SCAN relaxation and single point of a guest at one site, in the DFT code, 5 runs (131 atoms): 1,895 to 8,613 s each on 16 vCPUs (Intel Xeon).", "PBEsol search for the perfect crystal's volume, in the DFT code (1 atoms): 5 s on 8 vCPUs (AMD EPYC).", "PBEsol single points on r²SCAN's structures, in the DFT code, 4 runs (131 atoms): 587 to 733 s each on 16 vCPUs (AMD EPYC, Intel Xeon, Intel Xeon 6975P-C).", "RPBE search for the perfect crystal's volume, in the DFT code (1 atoms): 5 s on 8 vCPUs (AMD EPYC).", "RPBE single points on r²SCAN's structures, in the DFT code, 4 runs (131 atoms): 563 to 3,512 s each on 16 vCPUs (Intel Xeon, Intel Xeon Platinum 8488C)."]}